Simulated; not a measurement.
{"series": "Local modes of O_i–O_i in monoclinic ZrO₂, by charge", "what_changes": "the charge", "about": "These values are gathered from the members' own records, and the series may have further members that aren't given here. A pair of members is compared in the methods that have both. The methods disagree on it if two put it in opposite orders, each by more than any stated margin, and it's otherwise too close to tell if one is within that margin. Signs are counted likewise. A percentage is null where the mean size is within the margin. Agreement between methods doesn't show that they're right.", "quantities": [{"quantity": "the harmonic wavenumber of the highest local vibrational mode of the defect's light atoms and their neighbours, in cm⁻¹", "methods_and_checks": ["Plane-wave PAW DFT in VASP, by finite displacements, in cells of 64 to 224 sites. Each method relaxes the defect itself, on one fixed lattice. A mode counts as local only outside the host's phonon bands, so a defect with none may still vibrate faster than one whose mode lies in a gap between them. Another method's value is for the mode that is highest in r²SCAN, though it may not be that method's own highest. It's r²SCAN's value times their ratio, which may be from a smaller cell or fewer k-points. A small v is a vacancy. For modes of heavier atoms, r²SCAN passed a check against 45 measured lines in semiconductors, with none in an oxide. It found no mode for one. Its harmonic values of the rest were 2.0% off on average and 9% at worst, and its changes between defects in one host were 8% off, with the right sign in 269 of the 270 that were over 3%. HSE06 was about 2% off, and PBEsol and RPBE 3 to 4% too low."], "members": [{"member": "-2", "note": "In r²SCAN it lies 16% above the host's phonon bands. The light atom with the largest share is O (50%), which is nearest to O at 1.44 Å and Zr at 2.09 Å.", "r²SCAN": 938.0, "HSE06": 1034.0, "PBEsol": 914.0, "RPBE": 897.0}, {"member": "+1", "note": "In r²SCAN it lies 17% above the host's phonon bands. The light atom with the largest share is O (42%), which is nearest to O at 1.39 Å and Zr at 2.22 Å.", "r²SCAN": 946.0, "HSE06": 1076.0, "PBEsol": 933.0, "RPBE": 901.0}, {"member": "+2", "note": "In r²SCAN it lies 11% above the host's phonon bands. The light atom with the largest share is O (50%), which is nearest to O at 1.48 Å and Zr at 2.17 Å.", "r²SCAN": 896.0, "HSE06": 982.0, "PBEsol": 887.0, "RPBE": 860.0}], "agreement": {"margin": 10.0, "all methods": {"on_each_member's_sign": {"agree": 3, "disagree": 0}, "on_each_pair's_order": {"agree": 2, "disagree": 0, "too_close_to_tell": 1}}, "HSE06 against r²SCAN": {"on_each_member's_sign": {"agree": 3, "disagree": 0}, "on_each_pair's_order": {"agree": 2, "disagree": 0, "too_close_to_tell": 1}, "mean_difference": 104.0, "mean_absolute_difference_as_percent_of_the_mean_size": 11.2, "mean_absolute_difference_in_changes_between_members_as_percent_of_their_mean_size": 88.0}, "PBEsol against r²SCAN": {"on_each_member's_sign": {"agree": 3, "disagree": 0}, "on_each_pair's_order": {"agree": 2, "disagree": 0, "too_close_to_tell": 1}, "mean_difference": -15.3, "mean_absolute_difference_as_percent_of_the_mean_size": 1.7, "mean_absolute_difference_in_changes_between_members_as_percent_of_their_mean_size": 30.0}, "RPBE against r²SCAN": {"on_each_member's_sign": {"agree": 3, "disagree": 0}, "on_each_pair's_order": {"agree": 2, "disagree": 0, "too_close_to_tell": 1}, "mean_difference": -40.7, "mean_absolute_difference_as_percent_of_the_mean_size": 4.4, "mean_absolute_difference_in_changes_between_members_as_percent_of_their_mean_size": 18.0}}}]}